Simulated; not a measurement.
{"material": "P6₁ In₂Se₃(10-10) on Cmcm MgTi₂O₅(001)", "family": "junctions of semiconductors and insulators", "design": {"substrate": "MgTi2O5", "film": "In2Se3", "fit": 1}, "method": "One abrupt interface between two stoichiometric slabs in vacuum, at 0 K, with the film strained to the substrate. Indices are on the axes of each space group's standard setting. Each crystal was relaxed beforehand in r²SCAN+rVV10 in VASP. The learned potential PET-MAD ranked its faces and endings, and with D3 chose the arrangement, and but for magnetic metals and some other magnets set the film's thinning and inner displacements and each slab's far face, which DFT holds as they are. r²SCAN+rVV10 in our DFT code (PAW, 480 eV, dipole correction) relaxed up to 6 Å on each side of the interface, and the same atoms of each slab alone, for up to three pairs of endings. The values are those of the pair with the highest work of separation less the cost of its two cuts, which is the potential's less what the bare slabs gain in DFT. Band edges are those of the unstrained bulk crystals in HSE06, plus any spin–orbit shift from r²SCAN in VASP, lined up by the atoms' potentials in each slab's middle, and followed to the interface along any field there.", "check_against_measurements": {"summary": "The valence offsets were compared with published measurements on 103 pairs, whatever face was measured, and the conduction offsets on 40, many of them derived from measured gaps. They were 0.91 and 0.93 eV off (root mean square). Half of the valence offsets were within 0.38 eV, but 19 missed by over 1 eV, and the worst by 3.9 eV. Sorted afterwards, those with a face that is said to be made neutral by a partly filled plane, or with a warning of a field, did no better than predicting no change, and those with a gap of over 6 eV were about 1.2 eV off. The work and the dipole are unchecked. About a fifth of the library was added after this comparison: most of its magnets, ordered alloys and semimetals, every crystal of over 24 atoms, and those with Pr, Nd or a noble gas.", "properties": {"valence offset": {"bar": "missed, with a mean error in a change of 0.92 eV, against a bar of 0.35 and 1.76 for predicting no change", "least_change_taken_as_resolved": "0.95 eV"}, "conduction offset": {"bar": "missed, with a mean error in a change of 0.70 eV, against a bar of 0.35 and 1.42 for predicting no change", "least_change_taken_as_resolved": "0.95 eV"}}}, "known_limit": "Our DFT code often warns that a k-mesh, which is shifted off Γ, lacks the crystal's symmetry. For 107 bulk crystals with that warning, the HSE06 gaps were within 0.1 eV of VASP's. Its effect on the slabs is untested.", "warnings": ["Only those faces of In₂Se₃ that have small cells were tried, so it may have one of lower energy.", "Nothing tests how far the two crystals would react in time, or whether this interface could be grown. Other faces, endings or oxygen contents can give very different values."], "substrate": {"formula": "MgTi2O5", "space_group": "Cmcm", "lattice_lengths_A": [3.732, 9.705, 9.969], "face": "(001)", "cells_in_the_ending": 1, "outer_planes_before_relaxing": "MgO, O at 1.4 Å, TiO at 1.8 Å", "on_the_relaxed_bare_face": "each element's outermost atom lies at a depth of 0.0 Å for O, 0.1 Å for Mg and 1.7 Å for Ti", "hse06_gap_eV": 4.45, "r2scan_rvv10_gap_without_spin_orbit_coupling_eV": 3.23, "spin_orbit_coupling_included": false, "bare_ionisation_energy_eV": 6.24, "bare_electron_affinity_eV": 1.79}, "film": {"formula": "In2Se3", "space_group": "P6_1", "lattice_lengths_A": [7.203, 7.203, 19.316], "face": "(10-10)", "cells_in_the_ending": 1, "outer_planes_before_relaxing": "In₂Se₄, In₂Se₂ at 0.4 Å, Se₃ at 2.0 Å, In₄Se at 2.3 Å", "on_the_relaxed_bare_face": "each element's outermost atom lies at a depth of 0.0 Å for Se and 1.0 Å for In", "note": "The lattice lengths are the unstrained crystal's, and the bare levels the strained film's.", "hse06_gap_eV": 1.86, "r2scan_rvv10_gap_without_spin_orbit_coupling_eV": 1.48, "spin_orbit_coupling_included": true, "bare_ionisation_energy_eV": 6.38, "bare_electron_affinity_eV": 4.52}, "fit": "1 cell of In₂Se₃(10-10) on 8 of MgTi₂O₅(001), with [1-210] along [310], in 144.9 Å² and 376 atoms; the film is strained by +3.2% and +0.9% in the plane and −1.3% along its normal", "values": {"valence_offset_eV": 1.71, "conduction_offset_eV": -0.87, "work_of_separation_J_per_m2": 0.74, "shortest_distance_across_A": 2.1, "interface_dipole_eV": 1.85, "alignment": "straddling (type I), with the lower conduction edge in In₂Se₃ and the higher valence edge in In₂Se₃"}, "standard_errors": {}, "definitions": {"valence_offset_eV": "The film's valence edge less the substrate's.", "conduction_offset_eV": "The film's conduction edge less the substrate's.", "work_of_separation_J_per_m2": "The energy to part the interface into two relaxed slabs, with the film still strained.", "shortest_distance_across_A": "The shortest distance between an atom of the substrate and one of the film.", "interface_dipole_eV": "How far joining raises the film's levels against the substrate's, from where a common vacuum level puts them."}, "search": ["the learned potential PET-MAD, with D3's dispersion, relaxed 64 placings of 4 pairs of endings, and has a work of separation of 0.74 J/m² for this one", "MgTi₂O₅ ends, before relaxing and in one cell of its face, in MgO, O at 1.4 Å, TiO at 1.8 Å", "In₂Se₃ ends, before relaxing and in one cell of its face, in In₂Se₄, In₂Se₂ at 0.4 Å, Se₃ at 2.0 Å, In₄Se at 2.3 Å", "In₂Se₃ is chiral, and the search may have laid it in either hand"], "other_endings": ["in the same DFT with MgTi₂O₅ ending in O, TiO at 0.5 Å, TiO at 1.8 Å, O at 2.3 Å, which ranks 0.10 J/m² behind: valence offset +2.13 eV, conduction offset −0.46 eV, dipole +0.43 eV and work of separation 0.64 J/m², with a bare ionisation energy of 8.08 eV for MgTi₂O₅ and In–O nearest across (its joined cell's furthest atom, of Se, moved 0.74 Å)", "in the same DFT with In₂Se₃ ending in Se₂, In₂Se at 0.5 Å, In₂Se₂ at 2.3 Å, In₂Se₄ at 2.6 Å (the cut goes through a plane of Se₃, and leaves it partly filled, with Se₂), which ranks 0.24 J/m² behind: valence offset +1.40 eV, conduction offset −1.19 eV, dipole +1.50 eV and work of separation 0.49 J/m², with a bare ionisation energy of 6.35 eV for In₂Se₃ and In–O nearest across (its joined cell's furthest atom, of Se, moved 0.90 Å; less sure, for a rearranged bare slab)"], "bonding": "shortest distance across 2.10 Å (In–O, the film's atom first); contacts within 1.17 times their covalent radii and 0.7 Å of both atoms' shortest: In–O 2.8 per nm² at 2.10–2.21 Å, Se–Mg 4.8 per nm² at 2.61–3.01 Å", "structure": {"cell_A": [[5.597, 4.853, 0.0], [-13.061, 14.558, 0.0], [0.0, 0.0, 57.6]], "symbols": "O Ti O O Ti O Mg O O Ti O O Ti O Mg O O Ti O O Ti O Mg O O Ti O O Ti O Mg O O Ti O O Ti O Mg O O Ti O O Ti O Mg O O Ti O O Ti O Mg O O Ti O O Ti O Mg O O Ti O O Ti O Mg O O Ti O O Ti O Mg O O Ti O O Ti O Mg O O Ti O O Ti O Mg O O Ti O O Ti O Mg O O Ti O O Ti O Mg O O Ti O O Ti O Mg O O Ti O O Ti O Mg O O Ti O O Ti O Mg O O Ti O O Ti O Mg O O Ti O O Ti O Mg O O Ti O O Ti O Mg O O Ti O O Ti O Mg O O Ti O O Ti O Mg O O Ti O O Ti O Mg O O Ti O O Ti O Mg O O Ti O O Ti O Mg O O Ti O O Ti O Mg O O Ti O O Ti O Mg O O Ti O O Ti O Mg O O Ti O O Ti O Mg O O Ti O O Ti O Mg O O Ti O O Ti O Mg O O Ti O O Ti O Mg O Se Se Se In Se In In In Se Se Se Se Se In In In In Se Se Se Se Se In In In Se In Se Se Se Se Se Se In Se In In In Se Se Se Se Se In In In In Se Se Se Se Se In In In Se In Se Se Se Se Se Se In Se In In In Se Se Se Se Se In In In In Se Se Se Se Se In In In Se In Se Se Se Se Se Se In Se In In In Se Se Se Se Se In In In In Se Se Se Se Se In In In Se In Se Se Se", "substrate_atoms": 256, "positions_from_the_learned_potential_A": [[-7.46, 18.98, 6.95], [-5.6, 15.78, 7.6], [-7.46, 16.33, 7.43], [-11.2, 12.74, 8.69], [-7.46, 18.04, 8.61], [-5.6, 14.98, 9.24], [-5.6, 16.49, 10.6], [-7.46, 17.3, 10.54], [-5.6, 15.01, 11.92], [-7.46, 18.12, 12.39], [-11.19, 12.75, 12.43], [-7.46, 16.37, 13.67], [-5.6, 15.85, 13.72], [-7.46, 18.95, 14.18], [-7.46, 17.5, 15.54], [-5.6, 16.67, 15.54], [-7.46, 18.95, 16.9], [-5.6, 15.85, 17.37], [-7.46, 16.37, 17.41], [-11.19, 12.75, 18.66], [-7.46, 18.12, 18.7], [-5.6, 15.01, 19.17], [-5.6, 16.47, 20.54], [-7.45, 17.3, 20.53], [-5.59, 15.03, 21.92], [-7.45, 18.19, 22.36], [-11.18, 12.78, 22.42], [-7.4, 16.37, 23.76], [-5.56, 15.86, 23.68], [-7.44, 19.0, 24.18], [-7.33, 17.54, 25.42], [-5.41, 16.72, 25.63], [-5.6, 14.13, 6.95], [-3.73, 10.93, 7.6], [-5.6, 11.48, 7.43], [-3.73, 12.74, 8.69], [-5.6, 13.19, 8.61], [-3.73, 10.13, 9.24], [-3.73, 11.63, 10.6], [-5.6, 12.45, 10.54], [-3.73, 10.16, 11.92], [-5.6, 13.26, 12.39], [-3.73, 12.75, 12.43], [-5.6, 11.51, 13.67], [-3.73, 11.0, 13.72], [-5.6, 14.1, 14.18], [-5.6, 12.65, 15.54], [-3.73, 11.82, 15.54], [-5.6, 14.1, 16.9], [-3.73, 11.0, 17.37], [-5.6, 11.51, 17.41], [-3.73, 12.75, 18.66], [-5.6, 13.26, 18.7], [-3.73, 10.16, 19.17], [-3.72, 11.58, 20.56], [-5.59, 12.44, 20.54], [-3.74, 10.13, 21.96], [-5.58, 13.26, 22.34], [-3.72, 12.74, 22.42], [-5.6, 11.54, 23.57], [-3.76, 10.97, 23.75], [-5.54, 14.13, 24.19], [-5.73, 12.68, 25.42], [-3.93, 11.82, 25.57], [-9.33, 14.13, 6.95], [-7.46, 10.93, 7.6], [-9.33, 11.48, 7.43], [-7.46, 12.74, 8.69], [-9.33, 13.19, 8.61], [-7.46, 10.13, 9.24], [-7.46, 11.63, 10.6], [-9.33, 12.45, 10.54], [-7.46, 10.16, 11.92], [-9.33, 13.26, 12.39], [-7.46, 12.75, 12.43], [-9.33, 11.51, 13.67], [-7.46, 11.0, 13.72], [-9.33, 14.1, 14.18], [-9.33, 12.65, 15.54], [-7.46, 11.82, 15.54], [-9.33, 14.1, 16.9], [-7.46, 11.0, 17.37], [-9.33, 11.51, 17.41], [-7.46, 12.75, 18.66], [-9.33, 13.26, 18.7], [-7.46, 10.16, 19.17], [-7.47, 11.61, 20.53], [-9.33, 12.46, 20.55], [-7.47, 10.14, 21.86], [-9.33, 13.31, 22.34], [-7.45, 12.78, 22.4], [-9.32, 11.54, 23.58], [-7.45, 11.02, 23.72], [-9.31, 14.16, 24.24], [-9.22, 12.6, 25.34], [-7.47, 11.79, 25.4], [-7.46, 9.28, 6.95], [-0.0, 10.93, 7.6], [-1.87, 11.48, 7.43], [-5.6, 7.88, 8.69], [-7.46, 8.33, 8.61], [-0.0, 10.13, 9.24], [-5.6, 6.78, 10.6], [-1.87, 12.45, 10.54], [-0.0, 10.16, 11.92], [-7.46, 8.41, 12.39], [-5.6, 7.9, 12.43], [-1.87, 11.51, 13.67], [0.0, 11.0, 13.72], [-7.46, 9.25, 14.18], [-1.87, 12.65, 15.54], [-5.6, 6.97, 15.54], [-7.46, 9.25, 16.9], [0.0, 11.0, 17.37], [-1.87, 11.51, 17.41], [-5.6, 7.9, 18.66], [-7.46, 8.41, 18.7], [-0.0, 10.16, 19.17], [-5.61, 6.73, 20.56], [-1.87, 12.42, 20.53], [-0.06, 10.14, 21.97], [-7.47, 8.44, 22.34], [-5.63, 7.87, 22.43], [-1.89, 11.46, 23.78], [-0.02, 10.92, 23.7], [-7.45, 9.25, 24.15], [-1.89, 12.67, 25.42], [-5.6, 7.07, 25.71], [-0.0, 9.28, 6.95], [1.86, 6.07, 7.6], [0.0, 6.62, 7.43], [1.87, 7.88, 8.69], [-0.0, 8.33, 8.61], [1.86, 5.28, 9.24], [1.87, 6.78, 10.6], [0.0, 7.6, 10.54], [1.87, 5.31, 11.92], [-0.0, 8.41, 12.39], [1.87, 7.9, 12.43], [0.0, 6.66, 13.67], [1.87, 6.15, 13.72], [0.0, 9.25, 14.18], [-0.0, 7.8, 15.54], [1.87, 6.97, 15.54], [0.0, 9.25, 16.9], [1.87, 6.15, 17.37], [0.0, 6.66, 17.41], [1.87, 7.9, 18.66], [-0.0, 8.41, 18.7], [1.87, 5.31, 19.17], [1.88, 6.76, 20.52], [-0.03, 7.59, 20.55], [1.88, 5.26, 21.8], [-0.01, 8.33, 22.36], [1.85, 7.92, 22.37], [-0.02, 6.65, 23.53], [1.89, 6.15, 23.65], [-0.0, 9.24, 24.29], [0.05, 7.61, 25.46], [1.87, 6.9, 25.31], [-3.73, 9.28, 6.95], [-1.87, 6.07, 7.6], [-3.73, 6.62, 7.43], [-1.87, 7.88, 8.69], [-3.73, 8.33, 8.61], [-1.87, 5.28, 9.24], [-1.87, 6.78, 10.6], [-3.73, 7.6, 10.54], [-1.87, 5.31, 11.92], [-3.73, 8.41, 12.39], [-1.87, 7.9, 12.43], [-3.73, 6.66, 13.67], [-1.87, 6.15, 13.72], [-3.73, 9.25, 14.18], [-3.73, 7.8, 15.54], [-1.87, 6.97, 15.54], [-3.73, 9.25, 16.9], [-1.87, 6.15, 17.37], [-3.73, 6.66, 17.41], [-1.87, 7.9, 18.66], [-3.73, 8.41, 18.7], [-1.87, 5.31, 19.17], [-1.89, 6.73, 20.55], [-3.75, 7.58, 20.55], [-1.91, 5.29, 21.89], [-3.76, 8.38, 22.38], [-1.91, 7.9, 22.44], [-3.79, 6.65, 23.69], [-1.88, 6.14, 23.77], [-3.82, 9.25, 24.25], [-3.65, 7.73, 25.48], [-1.82, 6.99, 25.41], [1.86, 4.43, 6.95], [-9.33, 15.78, 7.6], [1.87, 1.77, 7.43], [-9.33, 17.59, 8.69], [1.86, 3.48, 8.61], [-9.33, 14.98, 9.24], [-9.33, 16.49, 10.6], [1.87, 2.74, 10.54], [-9.33, 15.01, 11.92], [1.87, 3.56, 12.39], [-9.33, 17.6, 12.43], [1.87, 1.81, 13.67], [-9.33, 15.85, 13.72], [1.87, 4.4, 14.18], [1.87, 2.95, 15.54], [-9.33, 16.67, 15.54], [1.87, 4.4, 16.9], [-9.33, 15.85, 17.37], [1.87, 1.81, 17.41], [-9.33, 17.6, 18.66], [1.87, 3.56, 18.7], [-9.33, 15.01, 19.17], [-9.31, 16.46, 20.55], [1.89, 2.71, 20.51], [-9.28, 15.05, 21.96], [1.89, 3.58, 22.32], [-9.29, 17.6, 22.45], [1.91, 1.8, 23.67], [-9.32, 15.91, 23.79], [1.87, 4.39, 24.11], [1.76, 2.97, 25.42], [-9.32, 16.81, 25.61], [-1.87, 4.43, 6.95], [-0.0, 1.22, 7.6], [3.73, 6.62, 7.43], [-0.0, 3.03, 8.69], [-1.87, 3.48, 8.61], [-0.0, 0.43, 9.24], [-0.0, 1.93, 10.6], [-1.87, 2.74, 10.54], [-0.0, 0.46, 11.92], [-1.87, 3.56, 12.39], [-0.0, 3.04, 12.43], [3.73, 6.66, 13.67], [0.0, 1.29, 13.72], [-1.87, 4.4, 14.18], [-1.87, 2.95, 15.54], [0.0, 2.12, 15.54], [-1.87, 4.4, 16.9], [0.0, 1.29, 17.37], [3.73, 6.66, 17.41], [-0.0, 3.04, 18.66], [-1.87, 3.56, 18.7], [-0.0, 0.46, 19.17], [0.01, 1.91, 20.53], [-1.86, 2.74, 20.51], [0.03, 0.45, 21.87], [-1.85, 3.57, 22.34], [0.02, 3.06, 22.39], [3.74, 6.64, 23.51], [0.0, 1.37, 23.75], [-1.86, 4.37, 24.19], [-1.94, 2.85, 25.4], [-0.07, 2.23, 25.39], [-1.23, 2.77, 50.22], [-5.36, 10.43, 50.35], [-9.72, 12.03, 50.3], [-10.92, 14.11, 49.71], [-1.18, 6.91, 50.03], [1.24, 3.22, 49.63], [-3.9, 8.46, 49.64], [-2.83, 4.95, 49.5], [-10.07, 16.32, 50.65], [-4.93, 6.19, 50.23], [-6.71, 13.9, 48.49], [-2.92, 13.54, 48.29], [-7.44, 18.72, 48.27], [-4.68, 15.52, 48.18], [-4.9, 11.72, 48.19], [3.89, 6.42, 47.88], [0.12, 6.96, 47.87], [-2.65, 9.74, 47.73], [1.77, 4.79, 47.71], [2.11, 8.51, 47.31], [-9.51, 15.79, 46.36], [-5.47, 6.97, 46.14], [-7.82, 13.39, 46.19], [-11.68, 14.36, 46.04], [-7.23, 8.97, 46.06], [-10.07, 12.03, 45.97], [-3.17, 8.15, 45.83], [-1.41, 6.14, 45.91], [-0.26, 2.2, 45.81], [-6.01, 11.23, 45.82], [1.71, 4.96, 44.1], [-2.89, 12.87, 44.0], [-6.74, 14.52, 43.99], [-8.64, 16.37, 43.98], [1.43, 9.04, 43.92], [4.13, 5.85, 43.86], [-0.75, 10.97, 43.78], [-0.29, 7.07, 43.71], [-7.13, 18.49, 43.73], [-2.42, 8.96, 43.52], [-9.48, 11.48, 42.3], [-5.66, 11.14, 42.12], [-10.3, 16.09, 42.03], [-7.46, 13.08, 41.93], [-7.62, 9.33, 41.91], [1.04, 3.9, 41.8], [-2.74, 4.2, 41.77], [-5.46, 7.37, 41.66], [-1.02, 2.2, 41.6], [-0.88, 5.97, 41.41], [-6.72, 18.2, 40.18], [-2.66, 9.41, 39.98], [-5.04, 15.87, 40.0], [-8.93, 16.82, 39.92], [-4.39, 11.41, 39.86], [-7.24, 14.44, 39.77], [-0.34, 10.6, 39.73], [1.31, 8.54, 39.73], [2.47, 4.58, 39.72], [-3.17, 13.67, 39.61], [-1.09, 2.54, 37.94], [-5.69, 10.44, 37.84], [-9.54, 12.1, 37.83], [-11.44, 13.94, 37.82], [-1.37, 6.61, 37.76], [1.33, 3.42, 37.7], [-3.55, 8.54, 37.62], [-3.09, 4.64, 37.55], [-9.92, 16.06, 37.57], [-5.22, 6.54, 37.36], [-6.68, 13.91, 36.14], [-2.86, 13.57, 35.96], [-7.51, 18.52, 35.88], [-4.66, 15.5, 35.78], [-4.82, 11.76, 35.75], [3.84, 6.32, 35.64], [0.06, 6.62, 35.61], [-2.66, 9.8, 35.51], [1.78, 4.63, 35.44], [1.92, 8.4, 35.25], [-9.52, 15.78, 34.02], [-5.46, 6.99, 33.82], [-7.84, 13.45, 33.85], [-11.73, 14.39, 33.76], [-7.19, 8.98, 33.7], [-10.04, 12.01, 33.61], [-3.14, 8.18, 33.57], [-1.49, 6.11, 33.57], [-0.33, 2.16, 33.56], [-5.97, 11.24, 33.45], [1.68, 4.93, 31.88], [-2.76, 13.0, 31.57], [-6.79, 14.45, 31.6], [-8.66, 16.31, 31.64], [1.43, 9.02, 31.75], [4.08, 5.8, 31.58], [-0.71, 10.93, 31.51], [-0.27, 7.07, 31.43], [-7.17, 18.45, 31.44], [-2.42, 9.01, 31.23], [-9.59, 11.61, 29.83], [-5.48, 11.29, 29.71], [-10.34, 15.97, 29.71], [-7.51, 13.03, 29.51], [-6.98, 9.17, 29.63], [0.9, 3.87, 29.62], [-2.81, 4.27, 29.58], [-5.11, 7.28, 29.49], [-1.14, 2.22, 29.34], [-0.93, 6.03, 29.18], [-7.04, 18.51, 27.84], [-2.37, 9.33, 27.66], [-5.56, 16.37, 27.79], [-9.27, 17.29, 27.77], [-3.8, 11.41, 27.7], [-7.07, 14.29, 27.32], [-0.18, 10.7, 27.41], [1.72, 9.03, 27.26], [2.04, 4.6, 27.47], [-2.83, 13.82, 27.55]], "relaxed_positions_A": [[-7.46, 18.98, 6.95], [-5.6, 15.78, 7.6], [-7.46, 16.33, 7.43], [-11.2, 12.74, 8.69], [-7.46, 18.04, 8.61], [-5.6, 14.98, 9.24], [-5.6, 16.49, 10.6], [-7.46, 17.3, 10.54], [-5.6, 15.01, 11.92], [-7.46, 18.12, 12.39], [-11.19, 12.75, 12.43], [-7.46, 16.37, 13.67], [-5.6, 15.85, 13.72], [-7.46, 18.95, 14.18], [-7.46, 17.5, 15.54], [-5.6, 16.67, 15.54], [-7.46, 18.95, 16.9], [-5.6, 15.85, 17.37], [-7.46, 16.37, 17.41], [-11.19, 12.75, 18.66], [-7.46, 18.12, 18.7], [-5.6, 15.01, 19.17], [-5.6, 16.48, 20.54], [-7.45, 17.31, 20.53], [-5.6, 15.02, 21.92], [-7.45, 18.18, 22.35], [-11.18, 12.78, 22.42], [-7.4, 16.36, 23.75], [-5.57, 15.85, 23.68], [-7.44, 19.0, 24.17], [-7.34, 17.54, 25.42], [-5.42, 16.71, 25.62], [-5.6, 14.13, 6.95], [-3.73, 10.93, 7.6], [-5.6, 11.48, 7.43], [-3.73, 12.74, 8.69], [-5.6, 13.19, 8.61], [-3.73, 10.13, 9.24], [-3.73, 11.63, 10.6], [-5.6, 12.45, 10.54], [-3.73, 10.16, 11.92], [-5.6, 13.26, 12.39], [-3.73, 12.75, 12.43], [-5.6, 11.51, 13.67], [-3.73, 11.0, 13.72], [-5.6, 14.1, 14.18], [-5.6, 12.65, 15.54], [-3.73, 11.82, 15.54], [-5.6, 14.1, 16.9], [-3.73, 11.0, 17.37], [-5.6, 11.51, 17.41], [-3.73, 12.75, 18.66], [-5.6, 13.26, 18.7], [-3.73, 10.16, 19.17], [-3.72, 11.59, 20.55], [-5.59, 12.45, 20.54], [-3.73, 10.14, 21.95], [-5.58, 13.26, 22.34], [-3.72, 12.74, 22.41], [-5.6, 11.53, 23.57], [-3.76, 10.96, 23.74], [-5.54, 14.13, 24.19], [-5.73, 12.66, 25.41], [-3.92, 11.82, 25.57], [-9.33, 14.13, 6.95], [-7.46, 10.93, 7.6], [-9.33, 11.48, 7.43], [-7.46, 12.74, 8.69], [-9.33, 13.19, 8.61], [-7.46, 10.13, 9.24], [-7.46, 11.63, 10.6], [-9.33, 12.45, 10.54], [-7.46, 10.16, 11.92], [-9.33, 13.26, 12.39], [-7.46, 12.75, 12.43], [-9.33, 11.51, 13.67], [-7.46, 11.0, 13.72], [-9.33, 14.1, 14.18], [-9.33, 12.65, 15.54], [-7.46, 11.82, 15.54], [-9.33, 14.1, 16.9], [-7.46, 11.0, 17.37], [-9.33, 11.51, 17.41], [-7.46, 12.75, 18.66], [-9.33, 13.26, 18.7], [-7.46, 10.16, 19.17], [-7.47, 11.62, 20.53], [-9.33, 12.47, 20.54], [-7.47, 10.14, 21.85], [-9.33, 13.3, 22.35], [-7.45, 12.78, 22.4], [-9.33, 11.54, 23.58], [-7.45, 11.02, 23.71], [-9.31, 14.15, 24.23], [-9.22, 12.6, 25.34], [-7.47, 11.8, 25.39], [-7.46, 9.28, 6.95], [-0.0, 10.93, 7.6], [-1.87, 11.48, 7.43], [-5.6, 7.88, 8.69], [-7.46, 8.33, 8.61], [-0.0, 10.13, 9.24], [-5.6, 6.78, 10.6], [-1.87, 12.45, 10.54], [0.0, 10.16, 11.92], [-7.46, 8.41, 12.39], [-5.6, 7.9, 12.43], [-1.87, 11.51, 13.67], [0.0, 11.0, 13.72], [-7.46, 9.25, 14.18], [-1.87, 12.65, 15.54], [-5.6, 6.97, 15.54], [-7.46, 9.25, 16.9], [0.0, 11.0, 17.37], [-1.87, 11.51, 17.41], [-5.6, 7.9, 18.66], [-7.46, 8.41, 18.7], [0.0, 10.16, 19.17], [-5.61, 6.73, 20.56], [-1.87, 12.43, 20.52], [-0.06, 10.14, 21.97], [-7.47, 8.44, 22.34], [-5.63, 7.88, 22.42], [-1.89, 11.46, 23.77], [-0.02, 10.92, 23.7], [-7.46, 9.25, 24.15], [-1.89, 12.66, 25.41], [-5.6, 7.06, 25.69], [-0.0, 9.28, 6.95], [1.86, 6.07, 7.6], [0.0, 6.62, 7.43], [1.87, 7.88, 8.69], [-0.0, 8.33, 8.61], [1.86, 5.28, 9.24], [1.87, 6.78, 10.6], [0.0, 7.6, 10.54], [1.87, 5.31, 11.92], [0.0, 8.41, 12.39], [1.87, 7.9, 12.43], [0.0, 6.66, 13.67], [1.87, 6.15, 13.72], [0.0, 9.25, 14.18], [0.0, 7.8, 15.54], [1.87, 6.97, 15.54], [0.0, 9.25, 16.9], [1.87, 6.15, 17.37], [0.0, 6.66, 17.41], [1.87, 7.9, 18.66], [0.0, 8.41, 18.7], [1.87, 5.31, 19.17], [1.87, 6.76, 20.52], [-0.03, 7.6, 20.55], [1.88, 5.27, 21.8], [-0.01, 8.33, 22.36], [1.85, 7.91, 22.37], [-0.02, 6.64, 23.52], [1.88, 6.15, 23.65], [0.0, 9.23, 24.29], [0.05, 7.61, 25.44], [1.88, 6.91, 25.3], [-3.73, 9.28, 6.95], [-1.87, 6.07, 7.6], [-3.73, 6.62, 7.43], [-1.87, 7.88, 8.69], [-3.73, 8.33, 8.61], [-1.87, 5.28, 9.24], [-1.87, 6.78, 10.6], [-3.73, 7.6, 10.54], [-1.87, 5.31, 11.92], [-3.73, 8.41, 12.39], [-1.87, 7.9, 12.43], [-3.73, 6.66, 13.67], [-1.87, 6.15, 13.72], [-3.73, 9.25, 14.18], [-3.73, 7.8, 15.54], [-1.87, 6.97, 15.54], [-3.73, 9.25, 16.9], [-1.87, 6.15, 17.37], [-3.73, 6.66, 17.41], [-1.87, 7.9, 18.66], [-3.73, 8.41, 18.7], [-1.87, 5.31, 19.17], [-1.89, 6.74, 20.55], [-3.75, 7.6, 20.55], [-1.91, 5.29, 21.89], [-3.76, 8.38, 22.38], [-1.91, 7.9, 22.43], [-3.79, 6.64, 23.69], [-1.88, 6.14, 23.76], [-3.81, 9.24, 24.24], [-3.65, 7.73, 25.48], [-1.82, 6.99, 25.4], [1.86, 4.43, 6.95], [-9.33, 15.78, 7.6], [1.87, 1.77, 7.43], [-9.33, 17.59, 8.69], [1.86, 3.48, 8.61], [-9.33, 14.98, 9.24], [-9.33, 16.49, 10.6], [1.87, 2.74, 10.54], [-9.33, 15.01, 11.92], [1.87, 3.56, 12.39], [-9.33, 17.6, 12.43], [1.87, 1.81, 13.67], [-9.33, 15.85, 13.72], [1.87, 4.4, 14.18], [1.87, 2.95, 15.54], [-9.33, 16.67, 15.54], [1.87, 4.4, 16.9], [-9.33, 15.85, 17.37], [1.87, 1.81, 17.41], [-9.33, 17.6, 18.66], [1.87, 3.56, 18.7], [-9.33, 15.01, 19.17], [-9.31, 16.46, 20.55], [1.89, 2.72, 20.51], [-9.27, 15.04, 21.95], [1.89, 3.58, 22.32], [-9.29, 17.6, 22.44], [1.91, 1.79, 23.67], [-9.32, 15.91, 23.78], [1.87, 4.39, 24.11], [1.77, 2.96, 25.41], [-9.32, 16.81, 25.61], [-1.87, 4.43, 6.95], [-0.0, 1.22, 7.6], [3.73, 6.62, 7.43], [-0.0, 3.03, 8.69], [-1.87, 3.48, 8.61], [-0.0, 0.43, 9.24], [-0.0, 1.93, 10.6], [-1.87, 2.74, 10.54], [0.0, 0.46, 11.92], [-1.87, 3.56, 12.39], [0.0, 3.04, 12.43], [3.73, 6.66, 13.67], [0.0, 1.29, 13.72], [-1.87, 4.4, 14.18], [-1.87, 2.95, 15.54], [0.0, 2.12, 15.54], [-1.87, 4.4, 16.9], [0.0, 1.29, 17.37], [3.73, 6.66, 17.41], [0.0, 3.04, 18.66], [-1.87, 3.56, 18.7], [0.0, 0.46, 19.17], [0.01, 1.91, 20.53], [-1.86, 2.75, 20.51], [0.04, 0.45, 21.86], [-1.85, 3.57, 22.34], [0.02, 3.06, 22.38], [3.74, 6.64, 23.51], [-0.0, 1.36, 23.75], [-1.87, 4.37, 24.19], [-1.93, 2.84, 25.39], [-0.06, 2.23, 25.38], [-1.23, 2.78, 50.23], [-5.35, 10.44, 50.35], [-9.71, 12.04, 50.31], [-10.91, 14.12, 49.72], [-1.18, 6.92, 50.04], [1.24, 3.23, 49.64], [-3.89, 8.47, 49.65], [-2.82, 4.96, 49.51], [-10.07, 16.33, 50.66], [-4.92, 6.2, 50.24], [-6.7, 13.91, 48.5], [-2.92, 13.55, 48.3], [-7.43, 18.73, 48.28], [-4.67, 15.53, 48.19], [-4.89, 11.72, 48.2], [3.9, 6.43, 47.89], [0.13, 6.96, 47.87], [-2.65, 9.75, 47.74], [1.78, 4.8, 47.72], [2.11, 8.51, 47.32], [-9.51, 15.8, 46.37], [-5.47, 6.98, 46.15], [-7.81, 13.4, 46.19], [-11.68, 14.37, 46.05], [-7.23, 8.98, 46.07], [-10.06, 12.04, 45.97], [-3.16, 8.16, 45.84], [-1.4, 6.15, 45.92], [-0.26, 2.2, 45.82], [-6.0, 11.24, 45.83], [1.71, 4.97, 44.11], [-2.89, 12.88, 44.0], [-6.74, 14.53, 44.0], [-8.63, 16.38, 43.99], [1.44, 9.05, 43.93], [4.13, 5.85, 43.87], [-0.75, 10.97, 43.79], [-0.28, 7.07, 43.71], [-7.12, 18.49, 43.73], [-2.41, 8.97, 43.53], [-9.47, 11.49, 42.31], [-5.66, 11.15, 42.13], [-10.3, 16.1, 42.04], [-7.45, 13.08, 41.94], [-7.62, 9.34, 41.92], [1.05, 3.9, 41.8], [-2.74, 4.2, 41.78], [-5.46, 7.38, 41.67], [-1.02, 2.21, 41.6], [-0.87, 5.98, 41.41], [-6.71, 18.21, 40.19], [-2.66, 9.42, 39.98], [-5.04, 15.88, 40.01], [-8.92, 16.82, 39.93], [-4.38, 11.42, 39.87], [-7.23, 14.45, 39.77], [-0.33, 10.61, 39.73], [1.32, 8.54, 39.73], [2.47, 4.59, 39.72], [-3.17, 13.67, 39.62], [-1.08, 2.54, 37.95], [-5.68, 10.45, 37.85], [-9.54, 12.1, 37.84], [-11.43, 13.95, 37.83], [-1.36, 6.62, 37.77], [1.33, 3.43, 37.71], [-3.54, 8.55, 37.63], [-3.08, 4.65, 37.56], [-9.92, 16.07, 37.58], [-5.21, 6.54, 37.37], [-6.67, 13.92, 36.15], [-2.86, 13.58, 35.97], [-7.5, 18.52, 35.88], [-4.66, 15.51, 35.78], [-4.82, 11.76, 35.76], [3.85, 6.33, 35.65], [0.06, 6.63, 35.62], [-2.66, 9.81, 35.51], [1.78, 4.63, 35.45], [1.93, 8.41, 35.26], [-9.51, 15.78, 34.03], [-5.45, 6.99, 33.83], [-7.84, 13.46, 33.85], [-11.72, 14.4, 33.77], [-7.18, 8.99, 33.71], [-10.03, 12.02, 33.62], [-3.13, 8.18, 33.58], [-1.48, 6.12, 33.58], [-0.32, 2.16, 33.57], [-5.97, 11.25, 33.46], [1.68, 4.93, 31.88], [-2.77, 13.02, 31.58], [-6.78, 14.45, 31.6], [-8.66, 16.31, 31.64], [1.43, 9.03, 31.76], [4.09, 5.8, 31.59], [-0.72, 10.94, 31.52], [-0.27, 7.08, 31.44], [-7.16, 18.45, 31.45], [-2.44, 9.03, 31.24], [-9.59, 11.6, 29.82], [-5.48, 11.31, 29.69], [-10.34, 15.96, 29.72], [-7.51, 13.05, 29.5], [-7.01, 9.21, 29.64], [0.9, 3.89, 29.61], [-2.8, 4.28, 29.6], [-5.13, 7.29, 29.49], [-1.14, 2.23, 29.34], [-0.93, 6.04, 29.19], [-7.04, 18.49, 27.86], [-2.37, 9.33, 27.66], [-5.56, 16.35, 27.77], [-9.27, 17.27, 27.76], [-3.78, 11.42, 27.69], [-7.08, 14.3, 27.31], [-0.18, 10.7, 27.4], [1.73, 9.04, 27.27], [2.06, 4.6, 27.47], [-2.83, 13.83, 27.54]], "largest_force_eV_per_A": 0.021}, "run_times": ["structure search with the learned potential PET-MAD and D3 (376 atoms): 1,690 s on 16 vCPUs (AMD EPYC).", "r²SCAN+rVV10 potentials and edges of a bulk crystal in our DFT code, 2 runs (16 to 30 atoms): 15 to 32 s each on 16 vCPUs (AMD EPYC, Intel Xeon).", "HSE06 band edges of a bulk crystal in our DFT code (16 atoms): 21 s on 16 vCPUs (Intel Xeon).", "HSE06 band edges of a bulk crystal in our DFT code (30 atoms): 81 s on 60 vCPUs (Intel Xeon).", "r²SCAN+rVV10 relaxation of a slab in our DFT code, 3 runs (376 atoms): 1,088 to 1,667 s each on 60 vCPUs (Intel Xeon).", "r²SCAN+rVV10 single point of a slab in our DFT code, 3 runs (376 atoms): 815 to 1,311 s each on 60 vCPUs (Intel Xeon).", "r²SCAN+rVV10 relaxation of a slab in our DFT code, 4 runs (120 to 256 atoms): 115 to 582 s each on 16 vCPUs (AMD EPYC, Intel Xeon).", "r²SCAN+rVV10 single point of a slab in our DFT code, 4 runs (120 to 256 atoms): 388 to 600 s each on 16 vCPUs (Intel Xeon)."]}